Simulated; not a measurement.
{"material": "P6₃mc ZnO(0001)A on P6₃/mmc WSe₂(0001)", "family": "junctions of semiconductors and insulators", "design": {"substrate": "WSe2", "film": "ZnO", "fit": 1}, "method": "One abrupt interface between two stoichiometric slabs in vacuum, at 0 K, with the film strained to the substrate. Indices are on the axes of each space group's standard setting. Each crystal was relaxed beforehand in r²SCAN+rVV10 in VASP. The learned potential PET-MAD ranked its faces and endings, and with D3 chose the arrangement, and but for magnetic metals and some other magnets set the film's thinning and inner displacements and each slab's far face, which DFT holds as they are. r²SCAN+rVV10 in our DFT code (PAW, 480 eV, dipole correction) relaxed up to 6 Å on each side of the interface, and the same atoms of each slab alone, for up to three pairs of endings. The values are those of the pair with the highest work of separation less the cost of its two cuts, which is the potential's less what the bare slabs gain in DFT. Band edges are those of the unstrained bulk crystals in HSE06, plus any spin–orbit shift from r²SCAN in VASP, lined up by the atoms' potentials in each slab's middle, and followed to the interface along any field there.", "check_against_measurements": {"summary": "The valence offsets were compared with published measurements on 103 pairs, whatever face was measured, and the conduction offsets on 40, many of them derived from measured gaps. They were 0.91 and 0.93 eV off (root mean square). Half of the valence offsets were within 0.38 eV, but 19 missed by over 1 eV, and the worst by 3.9 eV. Sorted afterwards, those with a face that is said to be made neutral by a partly filled plane, or with a warning of a field, did no better than predicting no change, and those with a gap of over 6 eV were about 1.2 eV off. The work and the dipole are unchecked. About a fifth of the library was added after this comparison: most of its magnets, ordered alloys and semimetals, every crystal of over 24 atoms, and those with Pr, Nd or a noble gas.", "properties": {"valence offset": {"bar": "missed, with a mean error in a change of 0.92 eV, against a bar of 0.35 and 1.76 for predicting no change", "least_change_taken_as_resolved": "0.95 eV"}, "conduction offset": {"bar": "missed, with a mean error in a change of 0.70 eV, against a bar of 0.35 and 1.42 for predicting no change", "least_change_taken_as_resolved": "0.95 eV"}}}, "warnings": ["Nothing tests how far the two crystals would react in time, or whether this interface could be grown. Other faces, endings or oxygen contents can give very different values."], "caution": "Some of these results are doubtful; see the notes after them.", "substrate": {"formula": "WSe2", "space_group": "P6_3/mmc", "lattice_lengths_A": [3.299, 3.299, 13.083], "face": "(0001)", "cells_in_the_ending": 1, "outer_planes_before_relaxing": "Se, W at 1.7 Å", "on_the_relaxed_bare_face": "each element's outermost atom lies at a depth of 0.0 Å for Se and 1.7 Å for W", "hse06_gap_eV": 1.42, "r2scan_rvv10_gap_without_spin_orbit_coupling_eV": 1.12, "spin_orbit_coupling_included": true, "bare_ionisation_energy_eV": 5.12, "bare_electron_affinity_eV": 3.7}, "film": {"formula": "ZnO", "space_group": "P6_3mc", "lattice_lengths_A": [3.232, 3.232, 5.202], "face": "(0001)A", "cells_in_the_ending": 4, "outer_planes_before_relaxing": "Zn₃, O₄ at 0.6 Å, Zn₄ at 2.6 Å", "on_the_relaxed_bare_face": "each element's outermost atom lies at a depth of 0.0 Å for Zn and 0.2 Å for O", "note": "The lattice lengths are the unstrained crystal's, and the bare levels the strained film's.", "hse06_gap_eV": 2.52, "r2scan_rvv10_gap_without_spin_orbit_coupling_eV": 1.19, "spin_orbit_coupling_included": true, "bare_ionisation_energy_eV": 6.25, "bare_electron_affinity_eV": 3.73}, "fit": "4 cells of ZnO(0001)A on 4 of WSe₂(0001), with [1-210] along [11-20], in 37.7 Å² and 120 atoms; the film is strained by +2.1% and +2.1% in the plane and −2.2% along its normal", "values": {"valence_offset_eV": -0.59, "conduction_offset_eV": 0.52, "work_of_separation_J_per_m2": 0.54, "shortest_distance_across_A": 2.76, "interface_dipole_eV": 0.55, "alignment": "straddling (type I), with the lower conduction edge in WSe₂ and the higher valence edge in WSe₂"}, "standard_errors": {"valence_offset_eV": 0.15, "conduction_offset_eV": 0.15, "interface_dipole_eV": 0.15}, "definitions": {"valence_offset_eV": "The film's valence edge less the substrate's.", "conduction_offset_eV": "The film's conduction edge less the substrate's.", "work_of_separation_J_per_m2": "The energy to part the interface into two relaxed slabs, with the film still strained.", "shortest_distance_across_A": "The shortest distance between an atom of the substrate and one of the film.", "interface_dipole_eV": "How far joining raises the film's levels against the substrate's, from where a common vacuum level puts them.", "standard_errors": "Rough allowances for tied endings, a field in a slab, charge in r²SCAN's bands or a semimetal's gap on the k-mesh. They aren't statistical, and leave out the method's own error."}, "search": ["the learned potential PET-MAD, with D3's dispersion, relaxed 32 placings of 2 pairs of endings, and has a work of separation of 0.67 J/m² for this one", "WSe₂ ends, before relaxing and in one cell of its face, in Se, W at 1.7 Å", "ZnO(0001)A is made neutral by a partly filled outer plane, and ends, before relaxing and in 4 cells of its face, in Zn₃, O₄ at 0.6 Å, Zn₄ at 2.6 Å"], "other_endings": ["in the same DFT with ZnO ending in O, Zn₄ at 2.0 Å, O₄ at 2.6 Å, which ranks 0.12 J/m² behind: valence offset −1.18 eV, conduction offset −0.07 eV, dipole +0.95 eV and work of separation 0.45 J/m², with a bare ionisation energy of 7.24 eV for ZnO and O–Se nearest across (its joined cell's furthest atom, of O, moved 2.10 Å; less sure, for a field in a slab, charge in r²SCAN's own bands, states deep in a bare slab's gap, a rearranged joined cell and a rearranged bare slab)"], "bonding": "shortest distance across 2.76 Å (Zn–Se, the film's atom first); contacts within 1.17 times their covalent radii and 0.7 Å of both atoms' shortest: Zn–Se 8.0 per nm² at 2.76 Å", "structure": {"cell_A": [[6.599, 0.0, 0.0], [-3.299, 5.715, 0.0], [0.0, 0.0, 60.48]], "symbols": "Se W Se Se W Se Se W Se Se W Se Se W Se Se W Se Se W Se Se W Se Se W Se Se W Se Se W Se Se W Se Se W Se Se W Se Se W Se Se W Se Zn O O O O Zn Zn Zn Zn O O O O Zn Zn Zn Zn O O O O Zn Zn Zn Zn O O O O Zn Zn Zn Zn O O O O Zn Zn Zn Zn O O O O Zn Zn Zn Zn O O O O Zn Zn Zn Zn O O O O Zn Zn Zn Zn O O O O Zn Zn Zn", "substrate_atoms": 48, "positions_from_the_learned_potential_A": [[1.66, 0.95, 6.57], [0.0, 1.9, 8.23], [1.65, 0.95, 9.89], [-0.0, 1.9, 13.21], [1.65, 0.95, 14.88], [-0.0, 1.9, 16.54], [1.65, 0.95, 19.75], [-0.0, 1.9, 21.42], [1.65, 0.95, 23.08], [-0.21, 1.88, 26.4], [1.43, 0.91, 28.06], [-0.22, 1.88, 29.7], [0.01, 3.8, 6.57], [-1.65, 4.76, 8.23], [0.0, 3.8, 9.89], [-1.65, 4.76, 13.21], [-0.0, 3.81, 14.88], [-1.65, 4.76, 16.54], [-0.0, 3.81, 19.75], [-1.65, 4.76, 21.42], [-0.0, 3.81, 23.08], [-1.87, 4.74, 26.39], [-0.24, 3.8, 28.06], [-1.87, 4.74, 29.76], [4.96, 0.95, 6.57], [3.3, 1.9, 8.23], [4.95, 0.95, 9.89], [3.3, 1.9, 13.21], [4.95, 0.95, 14.88], [3.3, 1.9, 16.54], [4.95, 0.95, 19.75], [3.3, 1.9, 21.42], [4.95, 0.95, 23.08], [3.08, 1.88, 26.4], [4.73, 0.93, 28.06], [3.08, 1.88, 29.7], [3.31, 3.8, 6.57], [1.65, 4.76, 8.23], [3.3, 3.8, 9.89], [1.65, 4.76, 13.21], [3.3, 3.81, 14.88], [1.65, 4.76, 16.54], [3.3, 3.81, 19.75], [1.65, 4.76, 21.42], [3.3, 3.81, 23.08], [1.43, 4.74, 26.4], [3.1, 3.8, 28.06], [1.43, 4.74, 29.7], [4.57, 0.91, 53.91], [3.02, 0.02, 53.12], [4.57, 2.7, 53.12], [1.27, 2.81, 53.03], [6.12, 0.01, 53.12], [-2.03, 4.72, 52.74], [2.8, 1.93, 52.4], [-0.26, 1.93, 52.4], [1.27, 4.58, 52.4], [-2.03, 4.72, 50.68], [2.92, 1.86, 50.45], [-0.38, 1.86, 50.45], [1.27, 4.72, 50.45], [-0.41, 5.65, 49.95], [4.57, 2.85, 49.95], [1.27, 2.81, 49.91], [2.95, 5.65, 49.95], [-0.38, 5.67, 47.96], [4.57, 2.81, 47.96], [1.27, 2.81, 47.96], [2.92, 5.67, 47.96], [-2.03, 4.72, 47.41], [2.92, 1.86, 47.41], [-0.38, 1.86, 47.41], [1.27, 4.72, 47.41], [-2.03, 4.72, 45.42], [2.92, 1.86, 45.42], [-0.38, 1.86, 45.42], [1.27, 4.72, 45.42], [-0.38, 5.67, 44.87], [4.57, 2.81, 44.87], [1.27, 2.81, 44.87], [2.92, 5.67, 44.87], [-0.38, 5.67, 42.88], [4.57, 2.81, 42.88], [1.27, 2.81, 42.88], [2.92, 5.67, 42.88], [-2.03, 4.72, 42.32], [2.92, 1.86, 42.32], [-0.38, 1.86, 42.32], [1.27, 4.72, 42.32], [-2.03, 4.72, 40.33], [2.92, 1.86, 40.33], [-0.38, 1.86, 40.33], [1.27, 4.72, 40.33], [-0.38, 5.67, 39.78], [4.57, 2.81, 39.78], [1.27, 2.81, 39.78], [2.92, 5.67, 39.78], [-0.38, 5.67, 37.79], [4.57, 2.81, 37.79], [1.27, 2.81, 37.79], [2.92, 5.67, 37.79], [-2.03, 4.72, 37.23], [2.92, 1.86, 37.23], [-0.38, 1.86, 37.23], [1.27, 4.72, 37.23], [-2.02, 4.72, 35.29], [2.93, 1.86, 35.25], [-0.37, 1.87, 35.25], [1.28, 4.73, 35.25], [-0.41, 5.64, 34.63], [4.58, 2.87, 34.64], [1.28, 2.82, 34.77], [2.98, 5.65, 34.63], [-0.31, 5.7, 32.7], [4.59, 2.78, 32.71], [1.29, 2.83, 32.72], [6.2, 0.0, 32.7], [2.97, 1.85, 32.43], [-0.39, 1.87, 32.42], [1.3, 4.76, 32.42]], "relaxed_positions_A": [[1.66, 0.95, 6.57], [0.0, 1.9, 8.23], [1.65, 0.95, 9.89], [0.0, 1.9, 13.21], [1.65, 0.95, 14.88], [0.0, 1.9, 16.54], [1.65, 0.95, 19.75], [0.0, 1.9, 21.42], [1.65, 0.95, 23.08], [-0.2, 1.89, 26.39], [1.44, 0.91, 28.05], [-0.2, 1.89, 29.7], [0.01, 3.8, 6.57], [-1.65, 4.76, 8.23], [0.0, 3.8, 9.89], [-1.65, 4.76, 13.21], [0.0, 3.81, 14.88], [-1.65, 4.76, 16.54], [0.0, 3.81, 19.75], [-1.65, 4.76, 21.42], [0.0, 3.81, 23.08], [-1.85, 4.74, 26.37], [-0.22, 3.8, 28.05], [-1.86, 4.74, 29.76], [4.96, 0.95, 6.57], [3.3, 1.9, 8.23], [4.95, 0.95, 9.89], [3.3, 1.9, 13.21], [4.95, 0.95, 14.88], [3.3, 1.9, 16.54], [4.95, 0.95, 19.75], [3.3, 1.9, 21.42], [4.95, 0.95, 23.08], [3.1, 1.89, 26.39], [4.74, 0.93, 28.05], [3.09, 1.89, 29.7], [3.31, 3.8, 6.57], [1.65, 4.76, 8.23], [3.3, 3.8, 9.89], [1.65, 4.76, 13.21], [3.3, 3.81, 14.88], [1.65, 4.76, 16.54], [3.3, 3.81, 19.75], [1.65, 4.76, 21.42], [3.3, 3.81, 23.08], [1.45, 4.74, 26.39], [3.11, 3.8, 28.05], [1.44, 4.74, 29.7], [4.59, 0.92, 53.9], [3.04, 0.03, 53.11], [4.59, 2.71, 53.11], [1.29, 2.82, 53.02], [6.14, 0.02, 53.11], [-2.01, 4.73, 52.73], [2.82, 1.94, 52.39], [-0.24, 1.94, 52.39], [1.29, 4.59, 52.39], [-2.01, 4.73, 50.68], [2.94, 1.87, 50.44], [-0.36, 1.87, 50.44], [1.29, 4.73, 50.44], [-0.39, 5.66, 49.95], [4.59, 2.86, 49.95], [1.29, 2.82, 49.9], [2.97, 5.66, 49.95], [-0.36, 5.68, 47.96], [4.59, 2.82, 47.96], [1.29, 2.82, 47.96], [2.94, 5.68, 47.96], [-2.01, 4.73, 47.4], [2.94, 1.87, 47.4], [-0.36, 1.87, 47.4], [1.29, 4.73, 47.4], [-2.01, 4.73, 45.41], [2.94, 1.87, 45.41], [-0.36, 1.87, 45.41], [1.29, 4.73, 45.41], [-0.36, 5.68, 44.86], [4.59, 2.82, 44.86], [1.29, 2.82, 44.86], [2.94, 5.68, 44.86], [-0.36, 5.68, 42.87], [4.59, 2.82, 42.87], [1.29, 2.82, 42.87], [2.94, 5.68, 42.87], [-2.01, 4.73, 42.31], [2.94, 1.87, 42.31], [-0.36, 1.87, 42.31], [1.29, 4.73, 42.31], [-2.01, 4.73, 40.32], [2.94, 1.87, 40.32], [-0.36, 1.87, 40.32], [1.29, 4.73, 40.32], [-0.36, 5.68, 39.77], [4.59, 2.82, 39.77], [1.29, 2.82, 39.77], [2.94, 5.68, 39.77], [-0.36, 5.68, 37.78], [4.59, 2.82, 37.78], [1.29, 2.82, 37.78], [2.94, 5.68, 37.78], [-2.01, 4.73, 37.23], [2.94, 1.87, 37.23], [-0.36, 1.87, 37.23], [1.29, 4.73, 37.23], [-2.0, 4.73, 35.28], [2.95, 1.86, 35.23], [-0.36, 1.87, 35.24], [1.3, 4.73, 35.23], [-0.4, 5.65, 34.63], [4.6, 2.87, 34.64], [1.3, 2.82, 34.77], [2.99, 5.65, 34.64], [-0.3, 5.7, 32.69], [4.6, 2.78, 32.69], [1.31, 2.82, 32.71], [6.21, -0.01, 32.69], [2.98, 1.86, 32.45], [-0.37, 1.86, 32.45], [1.31, 4.76, 32.45]], "largest_force_eV_per_A": 0.045}, "notes_on_the_results": {"warnings": ["The slab of ZnO carries a field, by which its levels are put 1.01 eV higher at the interface than in its middle. The values are less sure for that.", "Alone, the slab of ZnO has states deep in its gap, as a face that isn't fully reconstructed does. Its bare levels, the dipole and the work may therefore be far from a real surface's, and so may the line-up where the crystals hardly bond.", "The joined cell has next to no gap in r²SCAN, so the offsets depend on how the states there are filled."]}, "run_times": ["structure search with the learned potential PET-MAD and D3 (120 atoms): 283 s on 16 vCPUs (AMD EPYC).", "r²SCAN+rVV10 potentials and edges of a bulk crystal in our DFT code, 2 runs (4 to 6 atoms): 4 to 6 s each on 16 vCPUs (AMD EPYC).", "HSE06 band edges of a bulk crystal in our DFT code, 2 runs (4 to 6 atoms): 13 to 15 s each on 16 vCPUs (AMD EPYC, Intel Xeon).", "r²SCAN+rVV10 relaxation of a slab in our DFT code, 5 runs (48 to 120 atoms): 41 to 350 s each on 16 vCPUs (AMD EPYC).", "r²SCAN+rVV10 single point of a slab in our DFT code, 5 runs (48 to 120 atoms): 30 to 157 s each on 16 vCPUs (AMD EPYC)."]}